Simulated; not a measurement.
{"material": "I4₁/amd Sn(110) on Fm-3m Rb₂O(111)", "family": "metals on semiconductors and insulators", "design": {"substrate": "Rb2O", "film": "Sn", "fit": 1}, "method": "One abrupt interface between two stoichiometric slabs in vacuum, at 0 K, with the film strained to the substrate. Indices are on the axes of each space group's standard setting. Each crystal was relaxed beforehand in r²SCAN+rVV10 in VASP. The learned potential PET-MAD ranked its faces and endings, and with D3 chose the arrangement, and but for magnetic metals and some other magnets set the film's thinning and inner displacements and each slab's far face, which DFT holds as they are. r²SCAN+rVV10 in our DFT code (PAW, 480 eV, dipole correction) relaxed up to 6 Å on each side of the interface, and the same atoms of each slab alone, for up to three pairs of endings. The values are those of the pair with the highest work of separation less the cost of its two cuts, which is the potential's less what the bare slabs gain in DFT. Band edges are those of the unstrained bulk crystals in HSE06, plus any spin–orbit shift from r²SCAN in VASP, lined up by the atoms' potentials in each slab's middle, and followed to the interface along any field there.", "check_against_measurements": {"summary": "The barriers were compared with published measurements on 249 pairs, whatever face was measured and with a pair's two barriers related by its measured gap, and were 0.45 eV off for electrons and 0.53 for holes (root mean square), with the largest misses on wide gaps. Their differences between two substrates under one metal beat predicting none, though for electrons only narrowly without the gaps of over 5 eV, but those between two metals on one substrate didn't: they were 0.44 eV off against 0.38, though 70% of those measured at 0.2 eV or more had the right sign. The works were compared with those of 62 pairs, mostly from liquid drops on ceramics or glass and then raised by 28% (the median by which the solid metals' calculated surface energies exceed their liquids' measured surface tensions), and were 0.76 J/m² too high on average, most of all on nitrides, SiC and diamond, and their differences were worse than predicting none (1.04 against 0.54 J/m²). The dipole is unchecked. Where two metals' barriers were calculated to differ by 0.65 eV or more, the measured difference was typically a third of that, so a ranking of metals is the calculation's, and may not hold in real contacts. The 25 electron barriers that were calculated at 0.6 eV or less, with 1.5 eV or more for holes, were 0.5 eV too low on average. About a fifth of the library was added after this comparison: most of its magnets, ordered alloys and semimetals, every crystal of over 24 atoms, and those with Pr, Nd or a noble gas. Eleven electron barriers with those metals, seven of them Cr's, were then 0.77 eV off, or 0.43 without Cr on BN, which was 2.2 eV too low. Three more were stopped unfinished.", "properties": {"electron barrier": {"bar": "missed, with an error in a change of substrate of 0.63 eV, against a bar of 0.40 and 1.31 for predicting no change", "least_change_taken_as_resolved": "0.65 eV"}, "hole barrier": {"bar": "missed, with an error in a change of substrate of 0.80 eV, against a bar of 0.40 and 1.71 for predicting no change", "least_change_taken_as_resolved": "0.8 eV"}}, "failed": {"a barrier's change between two metals on one substrate": "an error of 0.44 eV, against a bar of 0.40 and 0.38 for predicting no change", "work of separation": "an error in a change of 1.04 J/m², against a bar of 0.45 and 0.54 for predicting no change"}}, "known_limit": "Against measurements of liquid metals on crystals with a gap, this method's works of separation did worse than predicting no change. They are those of ideal, clean faces, and can be many times the measured ones, above all on diamond, SiC and nitrides. Our DFT code often warns that a k-mesh, which is shifted off Γ, lacks the crystal's symmetry. For 107 bulk crystals with that warning, the HSE06 gaps were within 0.1 eV of VASP's. Its effect on the slabs is untested.", "warnings": ["Nothing tests how far the two crystals would react in time, or whether this interface could be grown. Other faces, endings or oxygen contents can give very different values."], "caution": "Some of these results are doubtful; see the notes after them.", "substrate": {"formula": "Rb2O", "space_group": "Fm-3m", "lattice_lengths_A": [6.706, 6.706, 6.706], "face": "(111)", "cells_in_the_ending": 1, "outer_planes_before_relaxing": "Rb, O at 1.0 Å, Rb at 1.9 Å", "on_the_relaxed_bare_face": "each element's outermost atom lies at a depth of 0.0 Å for Rb and 1.1 Å for O", "hse06_gap_eV": 2.75, "r2scan_rvv10_gap_without_spin_orbit_coupling_eV": 1.77, "spin_orbit_coupling_included": true, "bare_ionisation_energy_eV": 2.36, "bare_electron_affinity_eV": -0.39}, "film": {"formula": "Sn", "space_group": "I4_1/amd", "lattice_lengths_A": [5.836, 5.836, 3.185], "face": "(110)", "cells_in_the_ending": 1, "outer_planes_before_relaxing": "Sn, Sn at 2.1 Å", "note": "The lattice lengths are the unstrained crystal's, and the bare levels the strained film's.", "bare_work_function_eV": 4.54}, "fit": "6 cells of Sn(110) on 4 of Rb₂O(111), with [1-10] along [1-21], in 77.9 Å² and 96 atoms; the film is strained by −0.5% and −0.8% in the plane and +0.6% along its normal", "values": {"electron_barrier_eV": 2.02, "hole_barrier_eV": 0.72, "work_of_separation_J_per_m2": 0.48, "shortest_distance_across_A": 3.83, "interface_dipole_eV": 2.9}, "standard_errors": {}, "definitions": {"electron_barrier_eV": "The substrate's conduction edge less the Fermi level.", "hole_barrier_eV": "The Fermi level less the substrate's valence edge.", "work_of_separation_J_per_m2": "The energy to part the interface into two relaxed slabs, with the film still strained.", "shortest_distance_across_A": "The shortest distance between an atom of the substrate and one of the film.", "interface_dipole_eV": "How far joining raises the film's levels against the substrate's, from where a common vacuum level puts them."}, "search": ["the learned potential PET-MAD, with D3's dispersion, relaxed 32 placings, and has a work of separation of 0.55 J/m² for this one", "Rb₂O ends, before relaxing and in one cell of its face, in Rb, O at 1.0 Å, Rb at 1.9 Å", "Sn ends, before relaxing and in one cell of its face, in Sn, Sn at 2.1 Å"], "other_endings": [], "bonding": "shortest distance across 3.83 Å (Sn–Rb, the film's atom first); contacts within 1.17 times their covalent radii and 0.7 Å of both atoms' shortest: Sn–Rb 12.8 per nm² at 3.83–4.13 Å", "structure": {"cell_A": [[0.0, 8.213, 0.0], [-9.483, 0.0, 0.0], [0.0, 0.0, 44.8]], "symbols": "Rb O Rb Rb O Rb Rb O Rb Rb O Rb Rb O Rb Rb O Rb Rb O Rb Rb O Rb Rb O Rb Rb O Rb Rb O Rb Rb O Rb Rb O Rb Rb O Rb Rb O Rb Rb O Rb Rb O Rb Rb O Rb Rb O Rb Rb O Rb Sn Sn Sn Sn Sn Sn Sn Sn Sn Sn Sn Sn Sn Sn Sn Sn Sn Sn Sn Sn Sn Sn Sn Sn Sn Sn Sn Sn Sn Sn Sn Sn Sn Sn Sn Sn", "substrate_atoms": 60, "positions_from_the_learned_potential_A": [[-2.37, 1.36, 6.67], [-4.75, 2.74, 7.84], [-4.74, 8.21, 8.79], [-4.74, 2.74, 10.76], [-4.74, -0.0, 11.74], [-2.37, 1.37, 12.7], [-4.74, -0.0, 14.64], [-2.37, 1.37, 15.61], [-4.74, 2.74, 16.58], [-2.37, 1.37, 18.51], [-4.74, 2.74, 19.48], [-4.74, 0.01, 20.54], [-4.73, 2.75, 22.58], [-4.73, 0.02, 23.31], [-2.37, 1.35, 24.66], [-4.74, 5.47, 6.67], [-7.12, 6.84, 7.84], [-7.11, 4.1, 8.79], [-7.11, 6.84, 10.76], [-7.11, 4.11, 11.74], [-4.74, 5.48, 12.7], [-7.11, 4.11, 14.64], [-4.74, 5.48, 15.61], [-7.11, 6.84, 16.58], [-4.74, 5.48, 18.51], [-7.11, 6.84, 19.48], [-7.09, 4.11, 20.55], [-7.11, 6.86, 22.55], [-7.11, 4.13, 23.32], [-4.75, 5.5, 24.65], [-7.11, 1.36, 6.67], [-0.01, 2.74, 7.84], [-9.48, 8.21, 8.79], [-9.48, 2.74, 10.76], [-9.48, 8.21, 11.74], [-7.11, 1.37, 12.7], [-9.48, 8.21, 14.64], [-7.11, 1.37, 15.61], [0.0, 2.74, 16.58], [-7.11, 1.37, 18.51], [0.0, 2.74, 19.48], [-9.48, 8.21, 20.53], [-0.0, 2.74, 22.52], [-9.46, 0.02, 23.29], [-7.12, 1.36, 24.65], [-9.48, 5.47, 6.67], [-2.38, 6.84, 7.84], [-2.37, 4.1, 8.79], [-2.37, 6.84, 10.76], [-2.37, 4.11, 11.74], [-9.48, 5.48, 12.7], [-2.37, 4.11, 14.64], [0.0, 5.48, 15.61], [-2.37, 6.84, 16.58], [0.0, 5.48, 18.51], [-2.37, 6.84, 19.48], [-2.39, 4.11, 20.54], [-2.35, 6.85, 22.56], [-2.35, 4.12, 23.31], [-9.45, 5.4, 24.66], [-4.54, 5.67, 38.13], [-3.76, 7.72, 36.12], [-2.97, 5.67, 33.98], [-4.85, 7.57, 31.91], [-4.64, 5.47, 29.73], [-3.13, 7.36, 27.82], [-6.12, 1.56, 38.13], [-5.34, 3.62, 36.12], [-4.55, 1.56, 33.98], [-6.43, 3.46, 31.92], [-6.22, 1.38, 29.75], [-4.74, 3.21, 27.79], [-7.7, 5.67, 38.13], [-6.92, 7.72, 36.12], [-6.13, 5.67, 33.98], [-8.02, 7.58, 31.95], [-7.81, 5.53, 29.8], [-6.36, 7.36, 27.82], [-9.29, 1.56, 38.13], [-8.5, 3.62, 36.12], [-7.71, 1.56, 33.98], [-0.12, 3.47, 31.96], [-9.37, 1.44, 29.81], [-7.92, 3.33, 27.86], [-1.38, 5.67, 38.13], [-0.6, 7.72, 36.12], [-9.29, 5.67, 33.98], [-1.7, 7.58, 31.95], [-1.46, 5.53, 29.8], [-0.0, 7.48, 27.87], [-2.96, 1.56, 38.13], [-2.18, 3.62, 36.12], [-1.39, 1.56, 33.98], [-3.28, 3.47, 31.92], [-3.04, 1.38, 29.75], [-1.56, 3.33, 27.85]], "relaxed_positions_A": [[-2.37, 1.36, 6.67], [-4.75, 2.74, 7.84], [-4.74, 8.21, 8.79], [-4.74, 2.74, 10.76], [-4.74, 0.0, 11.74], [-2.37, 1.37, 12.7], [-4.74, 0.0, 14.64], [-2.37, 1.37, 15.61], [-4.74, 2.74, 16.58], [-2.37, 1.37, 18.51], [-4.74, 2.74, 19.48], [-4.74, 0.0, 20.5], [-4.74, 2.74, 22.52], [-4.74, -0.0, 23.27], [-2.38, 1.35, 24.62], [-4.74, 5.47, 6.67], [-7.12, 6.84, 7.84], [-7.11, 4.1, 8.79], [-7.11, 6.84, 10.76], [-7.11, 4.11, 11.74], [-4.74, 5.48, 12.7], [-7.11, 4.11, 14.64], [-4.74, 5.48, 15.61], [-7.11, 6.84, 16.58], [-4.74, 5.48, 18.51], [-7.11, 6.84, 19.48], [-7.11, 4.1, 20.49], [-7.12, 6.84, 22.51], [-7.12, 4.1, 23.27], [-4.74, 5.49, 24.62], [-7.11, 1.36, 6.67], [-0.01, 2.74, 7.84], [-9.48, 8.21, 8.79], [-9.48, 2.74, 10.76], [-9.48, 8.21, 11.74], [-7.11, 1.37, 12.7], [-9.48, 8.21, 14.64], [-7.11, 1.37, 15.61], [0.0, 2.74, 16.58], [-7.11, 1.37, 18.51], [0.0, 2.74, 19.48], [-9.48, 8.21, 20.49], [0.0, 2.73, 22.49], [-9.48, -0.0, 23.27], [-7.11, 1.35, 24.62], [-9.48, 5.47, 6.67], [-2.38, 6.84, 7.84], [-2.37, 4.1, 8.79], [-2.37, 6.84, 10.76], [-2.37, 4.11, 11.74], [-9.48, 5.48, 12.7], [-2.37, 4.11, 14.64], [0.0, 5.48, 15.61], [-2.37, 6.84, 16.58], [0.0, 5.48, 18.51], [-2.37, 6.84, 19.48], [-2.38, 4.11, 20.49], [-2.36, 6.84, 22.51], [-2.36, 4.1, 23.27], [-9.47, 5.41, 24.62], [-4.56, 5.73, 38.09], [-3.78, 7.79, 36.09], [-2.99, 5.74, 33.95], [-4.82, 7.65, 31.91], [-4.69, 5.42, 29.67], [-3.11, 7.31, 27.77], [-6.14, 1.63, 38.09], [-5.36, 3.68, 36.09], [-4.57, 1.63, 33.95], [-6.39, 3.54, 31.92], [-6.28, 1.35, 29.71], [-4.73, 3.16, 27.74], [-7.72, 5.73, 38.09], [-6.94, 7.79, 36.09], [-6.15, 5.74, 33.95], [-7.98, 7.65, 31.95], [-7.86, 5.53, 29.77], [-6.35, 7.33, 27.77], [-9.3, 1.63, 38.09], [-8.52, 3.68, 36.09], [-7.73, 1.63, 33.95], [-0.09, 3.53, 31.96], [-9.42, 1.45, 29.8], [-7.91, 3.33, 27.82], [-1.4, 5.73, 38.09], [-0.62, 7.79, 36.09], [-9.31, 5.74, 33.95], [-1.67, 7.64, 31.95], [-1.5, 5.52, 29.78], [0.01, 7.49, 27.84], [-2.98, 1.63, 38.09], [-2.2, 3.68, 36.09], [-1.41, 1.63, 33.95], [-3.24, 3.54, 31.92], [-3.09, 1.34, 29.71], [-1.54, 3.32, 27.82]], "largest_force_eV_per_A": 0.02}, "notes_on_the_results": {"warnings": ["Alone, the slab of Rb₂O has states deep in its gap, as a face that isn't fully reconstructed does. Its bare levels, the dipole and the work may therefore be far from a real surface's, and so may the line-up where the crystals hardly bond.", "In the joined cell, through much of the slab of Sn, some distances between neighbours have changed by about 0.4 Å beyond any strain, so it may no longer have the structure that is named."]}, "run_times": ["structure search with the learned potential PET-MAD and D3 (96 atoms): 109 s on 16 vCPUs (AMD EPYC).", "r²SCAN+rVV10 potentials and edges of a bulk crystal in our DFT code (3 atoms): 9 s on 16 vCPUs (Intel Xeon).", "HSE06 band edges of a bulk crystal in our DFT code (3 atoms): 5 s on 16 vCPUs (AMD EPYC).", "r²SCAN+rVV10 relaxation of a slab in our DFT code, 3 runs (36 to 96 atoms): 37 to 248 s each on 16 vCPUs (AMD EPYC, Intel Xeon).", "r²SCAN+rVV10 single point of a slab in our DFT code, 3 runs (36 to 96 atoms): 37 to 384 s each on 16 vCPUs (AMD EPYC, Intel Xeon)."]}